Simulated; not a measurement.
{"series": "Adsorption of ClF3 on Ge(100)", "what_changes": "how the surface is ended", "about": "These values are gathered from the members' own records, and the series may have further members that aren't given here. A pair of members is compared in the methods that have both. The methods disagree on it if two put it in opposite orders, each by more than any stated margin, and it's otherwise too close to tell if one is within that margin. Signs are counted likewise. A percentage is null where the mean size is within the margin. Agreement between methods doesn't show that they're right.", "quantities": [{"quantity": "adsorption energy, in eV", "methods_and_checks": ["Plane-wave PAW DFT, with one adsorbate in a periodic slab's cell. A learned potential proposed the poses, r²SCAN+rVV10 relaxed the best, and the other functionals took its lowest structure, which they relaxed again on metals and left as it was elsewhere, so another form may be lower in them. Each value is for the lowest structure found in which the adsorbate stays whole, counted from the clean slab and the free adsorbate, and is negative for binding. A member that reacted in every start, or in effect in its lowest structure, is missing. Reactions weren't searched for and no barrier was calculated, so a member with no remark on a lower product may be only metastable too. Members can also differ in their cell, as each one's coverage shows, and unlike surfaces in their slab's thickness and in how fully they're ended."], "members": [{"member": "Ge(100)-(2×1), with one Cl on each dimer atom", "note": "0.8 per nm²; Cl partly bonded to the surface's Cl at 2.71 Å; the search also met a lower product of a reaction, at -7.73 eV in r²SCAN+rVV10; its class is unchecked against measurements", "r²SCAN+rVV10": -0.51, "rev-vdW-DF2": -0.47, "RPBE-D3": -0.22, "HSE06-D3": -0.27, "ωB97M-V": -0.37}, {"member": "Ge(100)-(2×1), with one H on each dimer atom", "note": "0.8 per nm²; Cl partly bonded to the surface's H at 1.69 Å; the search also met a lower product of a reaction, at -5.25 eV in r²SCAN+rVV10; its class is unchecked against measurements", "r²SCAN+rVV10": -0.55, "rev-vdW-DF2": -0.67, "RPBE-D3": -0.58, "HSE06-D3": -0.25, "ωB97M-V": 0.12}, {"member": "Ge(100)-(2×1), with one OH and one H on each dimer, and every OH on the same side of the row", "note": "0.8 per nm²; Cl partly bonded to the surface's O at 2.17 Å, hydrogen-bonded; the search also met a lower product of a reaction, at -5.19 eV in r²SCAN+rVV10; its class is unchecked against measurements", "r²SCAN+rVV10": -0.92, "rev-vdW-DF2": -0.96, "RPBE-D3": -0.79, "HSE06-D3": -0.61, "ωB97M-V": -0.55}], "agreement": {"margin": 0.05, "all methods": {"on_each_member's_sign": {"agree": 2, "disagree": 1}, "on_each_pair's_order": {"agree": 2, "disagree": 1}}, "rev-vdW-DF2 against r²SCAN+rVV10": {"on_each_member's_sign": {"agree": 3, "disagree": 0}, "on_each_pair's_order": {"agree": 2, "disagree": 0, "too_close_to_tell": 1}, "mean_difference": -0.04, "mean_absolute_difference_as_percent_of_the_mean_size": 10.1, "mean_absolute_difference_in_changes_between_members_as_percent_of_their_mean_size": 39.0}, "RPBE-D3 against r²SCAN+rVV10": {"on_each_member's_sign": {"agree": 3, "disagree": 0}, "on_each_pair's_order": {"agree": 2, "disagree": 0, "too_close_to_tell": 1}, "mean_difference": 0.13, "mean_absolute_difference_as_percent_of_the_mean_size": 22.7, "mean_absolute_difference_in_changes_between_members_as_percent_of_their_mean_size": 78.0}, "HSE06-D3 against r²SCAN+rVV10": {"on_each_member's_sign": {"agree": 3, "disagree": 0}, "on_each_pair's_order": {"agree": 2, "disagree": 0, "too_close_to_tell": 1}, "mean_difference": 0.283, "mean_absolute_difference_as_percent_of_the_mean_size": 42.9, "mean_absolute_difference_in_changes_between_members_as_percent_of_their_mean_size": 17.1}, "ωB97M-V against r²SCAN+rVV10": {"on_each_member's_sign": {"agree": 2, "disagree": 1}, "on_each_pair's_order": {"agree": 2, "disagree": 0, "too_close_to_tell": 1}, "mean_difference": 0.393, "mean_absolute_difference_as_percent_of_the_mean_size": 59.6, "mean_absolute_difference_in_changes_between_members_as_percent_of_their_mean_size": 129.3}}}]}